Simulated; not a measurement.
{"material": "P6₃/mmc GaS(0001) on Pnma Cd₂GeAs₄(100)", "family": "junctions of semiconductors and insulators", "design": {"substrate": "Cd2GeAs4", "film": "GaS", "fit": 1}, "method": "One abrupt interface between two stoichiometric slabs in vacuum, at 0 K, with the film strained to the substrate. Indices are on the axes of each space group's standard setting. Each crystal was relaxed beforehand in r²SCAN+rVV10 in VASP. The learned potential PET-MAD ranked its faces and endings, and with D3 chose the arrangement, and but for magnetic metals and some other magnets set the film's thinning and inner displacements and each slab's far face, which DFT holds as they are. r²SCAN+rVV10 in our DFT code (PAW, 480 eV, dipole correction) relaxed up to 6 Å on each side of the interface, and the same atoms of each slab alone, for up to three pairs of endings. The values are those of the pair with the highest work of separation less the cost of its two cuts, which is the potential's less what the bare slabs gain in DFT. Band edges are those of the unstrained bulk crystals in HSE06, plus any spin–orbit shift, lined up by the atoms' potentials in each slab's middle, and followed to the interface along any field there. The spin–orbit shifts of Cd₂GeAs₄ and GaS are from r²SCAN in VASP.", "check_against_measurements": {"summary": "The valence offsets were compared with published measurements on 103 pairs, whatever face was measured, and the conduction offsets on 40, many of them derived from measured gaps. They were 0.91 and 0.93 eV off (root mean square). Half of the valence offsets were within 0.38 eV, but 19 missed by over 1 eV, and the worst by 3.9 eV. Sorted afterwards, those with a face that is said to be made neutral by a partly filled plane, or with a warning of a field, did no better than predicting no change, and those with a gap of over 6 eV were about 1.2 eV off. The work and the dipole are unchecked. About a fifth of the library was added after this comparison: most of its magnets, ordered alloys and semimetals, every crystal of over 24 atoms, and those with Pr, Nd or a noble gas.", "properties": {"valence offset": {"bar": "missed, with a mean error in a change of 0.92 eV, against a bar of 0.35 and 1.76 for predicting no change", "least_change_taken_as_resolved": "0.95 eV"}, "conduction offset": {"bar": "missed, with a mean error in a change of 0.70 eV, against a bar of 0.35 and 1.42 for predicting no change", "least_change_taken_as_resolved": "0.95 eV"}}}, "warnings": ["Only those faces of Cd₂GeAs₄ that have small cells were tried, so it may have one of lower energy.", "Nothing tests how far the two crystals would react in time, or whether this interface could be grown. Other faces, endings or oxygen contents can give very different values."], "caution": "Some of these results are doubtful; see the notes after them.", "substrate": {"formula": "Cd2GeAs4", "space_group": "Pnma", "lattice_lengths_A": [7.23, 7.416, 12.73], "face": "(100)", "cells_in_the_ending": 1, "outer_planes_before_relaxing": "Cd₂GeAs₂, As₂ at 0.5 Å, GeAs₂ at 1.2 Å, Cd₂As₂ at 1.5 Å", "on_the_relaxed_bare_face": "each element's outermost atom lies at a depth of 0.0 Å for As, 0.3 Å for Ge and 1.0 Å for Cd", "hse06_gap_eV": 0.73, "r2scan_rvv10_gap_without_spin_orbit_coupling_eV": 0.57, "spin_orbit_coupling_included": true, "bare_ionisation_energy_eV": 5.1, "bare_electron_affinity_eV": 4.37}, "film": {"formula": "GaS", "space_group": "P6_3/mmc", "lattice_lengths_A": [3.578, 3.578, 15.471], "face": "(0001)", "cells_in_the_ending": 1, "outer_planes_before_relaxing": "S, Ga at 1.1 Å", "on_the_relaxed_bare_face": "each element's outermost atom lies at a depth of 0.0 Å for S and 1.0 Å for Ga", "note": "The lattice lengths are the unstrained crystal's, and the bare levels the strained film's.", "hse06_gap_eV": 2.28, "r2scan_rvv10_gap_without_spin_orbit_coupling_eV": 1.82, "spin_orbit_coupling_included": true, "bare_ionisation_energy_eV": 6.11, "bare_electron_affinity_eV": 3.83}, "fit": "8 cells of GaS(0001) on 1 of Cd₂GeAs₄(100), with [11-20] along [010], in 94.4 Å² and 194 atoms; the film is strained by +3.6% and +2.7% in the plane and −1.7% along its normal", "values": {"valence_offset_eV": -1.21, "conduction_offset_eV": 0.33, "work_of_separation_J_per_m2": 0.3, "shortest_distance_across_A": 3.34, "interface_dipole_eV": -0.21, "alignment": "straddling (type I), with the lower conduction edge in Cd₂GeAs₄ and the higher valence edge in Cd₂GeAs₄"}, "standard_errors": {}, "definitions": {"valence_offset_eV": "The film's valence edge less the substrate's.", "conduction_offset_eV": "The film's conduction edge less the substrate's.", "work_of_separation_J_per_m2": "The energy to part the interface into two relaxed slabs, with the film still strained.", "shortest_distance_across_A": "The shortest distance between an atom of the substrate and one of the film.", "interface_dipole_eV": "How far joining raises the film's levels against the substrate's, from where a common vacuum level puts them."}, "search": ["the learned potential PET-MAD, with D3's dispersion, relaxed 32 placings, and has a work of separation of 0.30 J/m² for this one", "Cd₂GeAs₄ ends, before relaxing and in one cell of its face, in Cd₂GeAs₂, As₂ at 0.5 Å, GeAs₂ at 1.2 Å, Cd₂As₂ at 1.5 Å", "GaS ends, before relaxing and in one cell of its face, in S, Ga at 1.1 Å"], "other_endings": [], "bonding": "shortest distance across 3.34 Å (S–As, the film's atom first); contacts within 1.17 times their covalent radii and 0.7 Å of both atoms' shortest: none", "structure": {"cell_A": [[7.416, 0.0, 0.0], [0.0, 12.73, 0.0], [0.0, 0.0, 60.48]], "symbols": "As As Cd Cd Ge As As As As Ge Cd Cd As As As As Cd Cd Ge As As As As Ge Cd Cd As As As As Cd Cd Ge As As As As Ge Cd Cd As As As As Cd Cd Ge As As As As Ge Cd Cd As As As As Cd Cd Ge As As As As Ge Cd Cd As As As As Cd Cd Ge As As As As Ge Cd Cd As As As As Cd Cd Ge As As As As Ge Cd Cd As As S Ga Ga S S Ga Ga S S Ga Ga S S Ga Ga S S Ga Ga S S Ga Ga S S Ga Ga S S Ga Ga S S Ga Ga S S Ga Ga S S Ga Ga S S Ga Ga S S Ga Ga S S Ga Ga S S Ga Ga S S Ga Ga S S Ga Ga S S Ga Ga S S Ga Ga S S Ga Ga S S Ga Ga S S Ga Ga S S Ga Ga S S Ga Ga S", "substrate_atoms": 98, "positions_from_the_learned_potential_A": [[1.86, 5.37, 7.52], [1.85, 12.38, 7.23], [0.33, 1.64, 8.13], [3.38, 1.64, 8.14], [5.56, 5.44, 7.4], [3.79, 8.62, 7.84], [7.34, 8.62, 7.84], [3.71, 4.21, 8.6], [7.41, 4.22, 8.59], [1.86, 7.5, 8.8], [0.1, 11.1, 8.87], [3.6, 11.1, 8.87], [5.57, 0.37, 9.01], [5.56, 7.47, 9.02], [1.85, 0.99, 11.09], [1.86, 6.88, 11.19], [0.18, 4.73, 11.18], [3.53, 4.73, 11.18], [5.56, 1.03, 11.31], [3.79, 10.51, 11.54], [7.33, 10.51, 11.54], [3.61, 2.23, 12.2], [0.1, 2.23, 12.2], [1.85, 11.68, 12.45], [7.23, 8.02, 12.54], [3.9, 8.02, 12.54], [5.56, 5.85, 12.55], [5.56, 11.75, 12.71], [1.85, 5.38, 14.67], [1.85, 12.22, 14.82], [0.19, 1.66, 14.83], [3.52, 1.66, 14.83], [5.56, 5.31, 14.92], [3.81, 8.59, 15.17], [7.32, 8.59, 15.17], [3.61, 4.14, 15.82], [0.1, 4.14, 15.82], [1.85, 7.42, 16.07], [7.23, 11.07, 16.16], [3.9, 11.07, 16.16], [5.56, 0.51, 16.17], [5.56, 7.35, 16.32], [1.85, 0.98, 18.28], [1.85, 6.88, 18.43], [0.19, 4.71, 18.44], [3.52, 4.71, 18.44], [5.56, 1.05, 18.53], [3.81, 10.5, 18.78], [7.32, 10.5, 18.78], [3.61, 2.23, 19.43], [0.1, 2.23, 19.43], [1.85, 11.68, 19.68], [7.23, 8.02, 19.77], [3.9, 8.02, 19.77], [5.56, 5.85, 19.78], [5.56, 11.75, 19.94], [1.85, 5.38, 21.9], [1.85, 12.22, 22.05], [0.19, 1.66, 22.06], [3.52, 1.66, 22.06], [5.56, 5.31, 22.15], [3.81, 8.59, 22.4], [7.32, 8.59, 22.4], [3.61, 4.14, 23.05], [0.1, 4.14, 23.05], [1.85, 7.42, 23.3], [7.23, 11.07, 23.39], [3.9, 11.07, 23.39], [5.56, 0.51, 23.4], [5.56, 7.35, 23.55], [1.85, 0.98, 25.51], [1.85, 6.88, 25.66], [0.19, 4.71, 25.67], [3.52, 4.71, 25.67], [5.56, 1.05, 25.76], [3.81, 10.5, 26.01], [7.32, 10.5, 26.01], [3.62, 2.23, 26.66], [0.09, 2.23, 26.66], [1.85, 11.7, 26.91], [7.24, 8.0, 27.04], [3.89, 8.0, 27.04], [5.56, 5.85, 27.03], [5.56, 11.74, 27.13], [1.86, 5.28, 29.3], [1.86, 12.34, 29.23], [7.38, 1.66, 29.29], [3.76, 1.66, 29.29], [5.57, 5.22, 29.41], [3.74, 8.55, 29.63], [7.4, 8.55, 29.63], [3.66, 4.09, 30.42], [0.06, 4.09, 30.42], [1.86, 7.38, 30.77], [7.08, 11.12, 30.13], [4.07, 11.12, 30.11], [5.57, 0.47, 30.86], [5.57, 7.35, 30.7], [0.02, 6.16, 53.25], [1.87, 5.11, 52.22], [1.87, 5.11, 49.77], [0.02, 6.16, 48.74], [1.87, 5.11, 45.63], [0.01, 6.16, 44.6], [0.02, 6.17, 42.16], [1.87, 5.11, 41.13], [0.01, 6.16, 38.02], [1.87, 5.11, 36.99], [1.87, 5.1, 34.53], [0.01, 6.17, 33.52], [5.58, 9.35, 53.25], [0.02, 8.29, 52.22], [0.02, 8.29, 49.77], [5.58, 9.35, 48.74], [0.01, 8.29, 45.63], [5.58, 9.35, 44.6], [5.58, 9.35, 42.16], [0.02, 8.29, 41.13], [5.58, 9.35, 38.02], [0.01, 8.29, 36.99], [0.01, 8.3, 34.54], [5.57, 9.38, 33.51], [3.72, 6.16, 53.25], [5.58, 5.11, 52.22], [5.58, 5.11, 49.77], [3.72, 6.16, 48.74], [5.58, 5.11, 45.63], [3.72, 6.16, 44.6], [3.73, 6.17, 42.16], [5.58, 5.11, 41.13], [3.72, 6.16, 38.02], [5.58, 5.11, 36.99], [5.57, 5.1, 34.54], [3.72, 6.17, 33.52], [1.87, 9.35, 53.25], [3.72, 8.29, 52.22], [3.73, 8.29, 49.77], [1.87, 9.35, 48.74], [3.72, 8.29, 45.63], [1.87, 9.35, 44.6], [1.87, 9.35, 42.16], [3.72, 8.29, 41.13], [1.87, 9.35, 38.02], [3.72, 8.29, 36.99], [3.72, 8.3, 34.53], [1.87, 9.37, 33.51], [0.02, 12.53, 53.25], [1.87, 11.47, 52.22], [1.87, 11.47, 49.77], [0.02, 12.53, 48.74], [1.87, 11.47, 45.63], [0.01, 12.53, 44.6], [0.02, 12.53, 42.16], [1.87, 11.48, 41.13], [0.01, 12.53, 38.02], [1.87, 11.47, 37.03], [1.87, 11.47, 34.6], [0.04, 12.52, 33.56], [5.58, 2.98, 53.25], [0.02, 1.92, 52.22], [0.02, 1.93, 49.77], [5.58, 2.98, 48.74], [0.01, 1.92, 45.63], [5.58, 2.98, 44.6], [5.58, 2.98, 42.16], [0.02, 1.93, 41.13], [5.58, 2.98, 38.02], [0.01, 1.93, 36.99], [0.01, 1.94, 34.53], [5.57, 2.99, 33.5], [3.72, 12.53, 53.25], [5.58, 11.47, 52.22], [5.58, 11.47, 49.77], [3.72, 12.53, 48.74], [5.58, 11.47, 45.63], [3.72, 12.53, 44.6], [3.73, 12.53, 42.16], [5.58, 11.48, 41.13], [3.72, 12.53, 38.02], [5.58, 11.47, 37.0], [5.58, 11.49, 34.56], [3.69, 12.52, 33.55], [1.87, 2.98, 53.25], [3.72, 1.92, 52.22], [3.73, 1.93, 49.77], [1.87, 2.98, 48.74], [3.72, 1.92, 45.63], [1.87, 2.98, 44.6], [1.87, 2.98, 42.16], [3.72, 1.93, 41.13], [1.87, 2.98, 38.02], [3.72, 1.93, 36.99], [3.72, 1.94, 34.53], [1.87, 2.98, 33.5]], "relaxed_positions_A": [[1.86, 5.37, 7.52], [1.85, 12.38, 7.23], [0.33, 1.64, 8.13], [3.38, 1.64, 8.14], [5.56, 5.44, 7.4], [3.79, 8.62, 7.84], [7.34, 8.62, 7.84], [3.71, 4.21, 8.6], [7.41, 4.22, 8.59], [1.86, 7.5, 8.8], [0.1, 11.1, 8.87], [3.6, 11.1, 8.87], [5.57, 0.37, 9.01], [5.56, 7.47, 9.02], [1.85, 0.99, 11.09], [1.86, 6.88, 11.19], [0.18, 4.73, 11.18], [3.53, 4.73, 11.18], [5.56, 1.03, 11.31], [3.79, 10.51, 11.54], [7.33, 10.51, 11.54], [3.61, 2.23, 12.2], [0.1, 2.23, 12.2], [1.85, 11.68, 12.45], [7.23, 8.02, 12.54], [3.9, 8.02, 12.54], [5.56, 5.85, 12.55], [5.56, 11.75, 12.71], [1.85, 5.38, 14.67], [1.85, 12.22, 14.82], [0.19, 1.66, 14.83], [3.52, 1.66, 14.83], [5.56, 5.31, 14.92], [3.81, 8.59, 15.17], [7.32, 8.59, 15.17], [3.61, 4.14, 15.82], [0.1, 4.14, 15.82], [1.85, 7.42, 16.07], [7.23, 11.07, 16.16], [3.9, 11.07, 16.16], [5.56, 0.51, 16.17], [5.56, 7.35, 16.32], [1.85, 0.98, 18.28], [1.85, 6.88, 18.43], [0.19, 4.71, 18.44], [3.52, 4.71, 18.44], [5.56, 1.05, 18.53], [3.81, 10.5, 18.78], [7.32, 10.5, 18.78], [3.61, 2.23, 19.43], [0.1, 2.23, 19.43], [1.85, 11.68, 19.68], [7.23, 8.02, 19.77], [3.9, 8.02, 19.77], [5.56, 5.85, 19.78], [5.56, 11.75, 19.94], [1.85, 5.38, 21.9], [1.85, 12.22, 22.05], [0.19, 1.66, 22.06], [3.52, 1.66, 22.06], [5.56, 5.31, 22.15], [3.81, 8.59, 22.4], [7.32, 8.59, 22.4], [3.61, 4.14, 23.05], [0.1, 4.14, 23.05], [1.85, 7.42, 23.3], [7.23, 11.07, 23.39], [3.9, 11.07, 23.39], [5.56, 0.51, 23.4], [5.56, 7.35, 23.55], [1.85, 0.98, 25.51], [1.85, 6.88, 25.66], [0.19, 4.71, 25.67], [3.52, 4.71, 25.67], [5.56, 1.05, 25.76], [3.81, 10.5, 26.01], [7.32, 10.5, 26.01], [3.6, 2.23, 26.66], [0.11, 2.23, 26.66], [1.85, 11.69, 26.93], [7.2, 8.01, 27.0], [3.92, 8.01, 27.0], [5.56, 5.82, 27.05], [5.56, 11.73, 27.14], [1.86, 5.24, 29.42], [1.86, 12.31, 29.25], [7.35, 1.63, 29.28], [3.78, 1.63, 29.28], [5.57, 5.27, 29.43], [3.78, 8.59, 29.62], [7.36, 8.59, 29.63], [3.67, 4.06, 30.42], [0.05, 4.06, 30.42], [1.86, 7.47, 30.69], [7.04, 11.15, 30.12], [4.09, 11.15, 30.11], [5.57, 0.51, 30.9], [5.57, 7.37, 30.74], [0.02, 6.15, 53.24], [1.87, 5.1, 52.21], [1.87, 5.1, 49.76], [0.02, 6.15, 48.74], [1.87, 5.1, 45.62], [0.01, 6.15, 44.59], [0.02, 6.16, 42.15], [1.87, 5.1, 41.13], [0.01, 6.15, 38.01], [1.87, 5.1, 36.99], [1.87, 5.09, 34.54], [0.02, 6.16, 33.52], [5.58, 9.33, 53.24], [0.02, 8.28, 52.21], [0.02, 8.28, 49.76], [5.58, 9.33, 48.74], [0.01, 8.28, 45.62], [5.58, 9.33, 44.59], [5.58, 9.34, 42.15], [0.02, 8.28, 41.13], [5.57, 9.34, 38.01], [0.01, 8.28, 36.99], [0.01, 8.28, 34.54], [5.57, 9.37, 33.53], [3.72, 6.15, 53.24], [5.58, 5.1, 52.21], [5.58, 5.1, 49.76], [3.72, 6.15, 48.74], [5.58, 5.1, 45.62], [3.72, 6.15, 44.59], [3.72, 6.16, 42.15], [5.58, 5.1, 41.13], [3.72, 6.15, 38.01], [5.57, 5.1, 36.98], [5.57, 5.09, 34.53], [3.71, 6.15, 33.52], [1.87, 9.33, 53.24], [3.72, 8.28, 52.21], [3.72, 8.28, 49.76], [1.87, 9.33, 48.74], [3.72, 8.28, 45.62], [1.87, 9.33, 44.59], [1.87, 9.34, 42.15], [3.72, 8.28, 41.13], [1.87, 9.34, 38.01], [3.72, 8.28, 36.99], [3.72, 8.28, 34.54], [1.87, 9.34, 33.53], [0.02, 12.52, 53.24], [1.87, 11.46, 52.21], [1.87, 11.46, 49.76], [0.02, 12.52, 48.74], [1.87, 11.46, 45.62], [0.01, 12.52, 44.59], [0.02, 12.52, 42.15], [1.87, 11.46, 41.13], [0.01, 12.52, 38.01], [1.87, 11.46, 37.02], [1.87, 11.46, 34.61], [0.04, 12.5, 33.56], [5.58, 2.97, 53.24], [0.02, 1.91, 52.21], [0.02, 1.91, 49.76], [5.58, 2.97, 48.74], [0.01, 1.91, 45.62], [5.58, 2.97, 44.59], [5.58, 2.97, 42.15], [0.02, 1.92, 41.13], [5.57, 2.97, 38.01], [0.01, 1.92, 36.98], [0.01, 1.92, 34.54], [5.57, 2.97, 33.51], [3.72, 12.52, 53.24], [5.58, 11.46, 52.21], [5.58, 11.46, 49.76], [3.72, 12.52, 48.74], [5.58, 11.46, 45.62], [3.72, 12.52, 44.59], [3.72, 12.52, 42.15], [5.58, 11.46, 41.13], [3.72, 12.52, 38.01], [5.57, 11.47, 37.0], [5.57, 11.48, 34.56], [3.69, 12.5, 33.56], [1.87, 2.97, 53.24], [3.72, 1.91, 52.21], [3.72, 1.91, 49.76], [1.87, 2.97, 48.74], [3.72, 1.91, 45.62], [1.87, 2.97, 44.59], [1.87, 2.97, 42.15], [3.72, 1.92, 41.13], [1.87, 2.97, 38.01], [3.72, 1.92, 36.98], [3.72, 1.92, 34.54], [1.87, 2.97, 33.51]], "largest_force_eV_per_A": 0.029}, "notes_on_the_results": {"warnings": ["Alone, the slab of Cd₂GeAs₄ has states deep in its gap, as a face that isn't fully reconstructed does. Its bare levels, the dipole and the work may therefore be far from a real surface's, and so may the line-up where the crystals hardly bond.", "The joined cell has next to no gap in r²SCAN, so the offsets depend on how the states there are filled.", "The comparison with measurements had no search of the whole zone, and took every spin–orbit shift from r²SCAN, so it doesn't test how the edges of Cd₂GeAs₄ are found here."]}, "run_times": ["structure search with the learned potential PET-MAD and D3 (194 atoms): 412 s on 16 vCPUs (AMD EPYC).", "r²SCAN+rVV10 potentials and edges of a bulk crystal in our DFT code, 2 runs (8 to 28 atoms): 5 to 20 s each on 16 vCPUs (AMD EPYC).", "HSE06 band edges of a bulk crystal in our DFT code (28 atoms): 53 s on 60 vCPUs (AMD EPYC).", "HSE06 band edges of a bulk crystal in our DFT code (8 atoms): 5 s on 16 vCPUs (AMD EPYC).", "r²SCAN+rVV10 relaxation of a slab in our DFT code, 3 runs (96 to 194 atoms): 192 to 1,251 s each on 16 vCPUs (AMD EPYC, Intel Xeon).", "r²SCAN+rVV10 single point of a slab in our DFT code, 3 runs (96 to 194 atoms): 110 to 702 s each on 16 vCPUs (AMD EPYC, Intel Xeon).", "HSE06 band edges of Cd₂GeAs₄, at listed points and over the zone, in our DFT code (28 atoms): 30 s on 16 vCPUs (AMD EPYC).", "HSE06 band edges of GaS, at listed points and over the zone, in our DFT code (8 atoms): 11 s on 16 vCPUs (AMD EPYC)."]}